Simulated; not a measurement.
{"title": "Br dissolved in HfN, between its sites and at its vacancies", "series": ["Br in conducting nitrides, at vacancies", "Br in conducting nitrides, between the sites", "Light impurities in HfN, at Hf vacancies", "Light impurities in HfN, at N vacancies", "Light impurities in HfN, between the sites"], "method": "Plane-wave PAW DFT in VASP 6.6.1, in a neutral periodic cell of the ideal crystal, of fixed size, with no spin–orbit coupling. The supercells have no spin, though PBEsol tested the guest's main structures for a moment. The learned potentials PET-OMat-S 1.0 and PET-MAD-S 1.6 proposed structures and shaped the optimiser's steps, and give none of the values. r²SCAN relaxed them with quicker settings: a coarse 2×2×2 k-mesh, a smearing of 0.2 eV, a cutoff of 400 eV, and softer PAW datasets, some with fewer semicore shells. Those also gave the guest's force constants, by central differences with the host held still. Its final energies are single points at 500 eV, with the recommended or harder datasets, on a 6×6×6 mesh in the coarse mesh's density (Harris's energy), extrapolated from a smearing of 0.1 eV to none. For those each structure was given any symmetry that it had within 0.1 Å, and stretched to those datasets' lattice, which was relaxed at 800 eV. r²SCAN+rVV10, PBEsol and RPBE gave single points at those structures on the coarse mesh, stretched to each one's own lattice (for r²SCAN+rVV10 only to first order, by the pressure), and take r²SCAN's correction for the mesh and its force constants. Each relaxed its own gases and elements.", "search": "Each potential relaxed the guest from starts all over the crystal and within 2.8 Å of each vacancy, and shook the lowest forms. Forms with a neighbour of another element in the vacancy, and the guest at that neighbour's site, were also sought. r²SCAN screened the unlike low ones by single points, and relaxed the likeliest. A lower form can be missed, and the guest meets no other defect or guest. Twenty random cases were searched again, harder and from another seed but with the same potentials. They gave no lower interstitial, and one trap that was 0.04 eV lower. ", "definitions": "A solution energy is that of putting one guest atom in the crystal, in the lowest form found, and is positive where that costs energy. It's static unless it has the zero-point energies, of the guest and the gas alone. At a vacancy the guest may take the empty site or lie beside it, and the removed atom joins its own pure element (hexagonal close-packed Hf; N₂ gas), so those energies are lower in a crystal that is poor in that element, and the sites are not for one equilibrium. A binding energy is that gained when an interstitial guest meets a vacancy that is already there. A solubility is the guests per host atom in equilibrium with 1 bar of each named gas, for an ideal gas and guests that don't meet. Above about −2 it only says how far the guest's activity must fall for the solution to be dilute, and any compound that the guest forms with the host would cap it. Values at a temperature count the guest's own harmonic vibrations and its equivalent places, but not the host's vibrations, expansion, melting or changes of phase, which can be worth a decade or two. A relaxation volume is the defect's swelling of the crystal at a fixed shape: the rise in the cell's pressure times its volume, over the bulk modulus for an even scaling of the perfect crystal. A free crystal's can differ much where the crystal is anisotropic or its atoms shift under pressure, and a small one even in sign. The strain energy is roughly what the even swelling would release, and hasn't been taken off.", "known_errors": "We found no sound measurement for this sort of guest and host, so these values are unchecked. In tests, a still finer mesh moved solution and binding energies by up to 0.07 eV (6%) in eight cases, harder datasets at 600 eV by up to 0.04 eV (1%) in six, and a self-consistent density moved five solution energies by up to 0.03 eV (1%). Seventeen metals' vacancies were within 3% of a second program's. The fine mesh's own correction can be 0.6 eV (20 to 60%), so the other methods, which borrow it, aren't wholly independent. The cell's size wasn't tested. Relaxation volumes come from the coarse mesh, and were up to 12% off for five interstitials, and probably about 20% for copper's vacancy, though one doubtful test gave 50%.", "doubts": ["Some of these results are doubtful; see the notes after them."], "host": {"name": "HfN", "structure": "rock salt", "space_group": "Fm-3m (225)", "r²SCAN lattice constants, Å": [4.522, 4.522, 4.522], "r²SCAN bulk modulus, under a uniform stretch with no relaxation, GPa": 291, "supercell": "128 sites, about 13 Å or more from their images", "formation energy, eV per atom": {"r²SCAN": -1.92, "r²SCAN+rVV10": -2.01, "PBEsol": -1.9, "RPBE": -1.49}, "r²SCAN mean Bader charges, e": {"Hf": 1.97, "N": -1.97}}, "forms": {"as an interstitial": {"solution energy, eV": {"from Br₂ gas": {"static": {"r²SCAN": 10.1, "r²SCAN+rVV10": 10.04, "PBEsol": 10.06, "RPBE": 9.99}, "with zero-point energies": {"r²SCAN": 10.14, "r²SCAN+rVV10": 10.08, "PBEsol": 10.1, "RPBE": 10.03}}, "from HBr, leaving H₂": {"static": {"r²SCAN": 10.64, "r²SCAN+rVV10": 10.57, "PBEsol": 10.59, "RPBE": 10.46}, "with zero-point energies": {"r²SCAN": 10.67, "r²SCAN+rVV10": 10.6, "PBEsol": 10.61, "RPBE": 10.49}}}, "agreement": "r²SCAN, r²SCAN+rVV10, PBEsol and RPBE put the static solution energy from Br₂ gas from 9.99 to 10.10 eV, a spread of 1% of r²SCAN's value.", "log₁₀ of the solubility in this form": {"under Br₂": {"100 °C": {"r²SCAN": -141.6, "r²SCAN+rVV10": -140.7, "PBEsol": -140.9, "RPBE": -140.0}, "400 °C": {"r²SCAN": -80.5, "r²SCAN+rVV10": -80.1, "PBEsol": -80.2, "RPBE": -79.7}, "800 °C": {"r²SCAN": -52.2, "r²SCAN+rVV10": -51.9, "PBEsol": -52.0, "RPBE": -51.7}}, "under HBr and H₂": {"100 °C": {"r²SCAN": -149.3, "r²SCAN+rVV10": -148.3, "PBEsol": -148.5, "RPBE": -146.9}, "400 °C": {"r²SCAN": -85.0, "r²SCAN+rVV10": -84.5, "PBEsol": -84.6, "RPBE": -83.7}, "800 °C": {"r²SCAN": -55.1, "r²SCAN+rVV10": -54.8, "PBEsol": -54.9, "RPBE": -54.3}}}, "r²SCAN's lowest form": {"form": "The guest is on a site of N, 0.37 Å from its centre. An atom of N (2.3 Å from the guest) lies off the sites, or shares one.", "guest's nearest atoms' distances, Å": {"N": [2.34, 2.92, 2.92, 2.92], "Hf": [2.42, 2.42, 2.42, 2.65, 2.65, 2.65]}, "guest's Bader charge, e": -0.81, "guest's Bader volume, Å³": 17.1, "quanta of the guest's vibrations, meV": [33, 33, 35], "relaxation volume, Å³": 28.1, "strain energy of the fixed cell, eV": 0.49, "atoms around the guest (x y z from it, Å)": "N 1.35 -1.35 -1.35; Hf -2.40 -0.26 -0.26; Hf 0.26 -0.26 2.40; Hf 0.26 2.40 -0.26; Hf 0.24 -2.63 -0.24; Hf 0.24 -0.24 -2.63; Hf 2.63 -0.24 -0.24; N 0.21 2.06 2.06; N -2.06 2.06 -0.21; N -2.06 -0.21 2.06; N 2.49 -0.21 2.02; N -2.02 -0.21 -2.49; N 2.49 2.02 -0.21; N 0.21 2.02 -2.49; N -2.02 -2.49 -0.21; N 0.21 -2.49 2.02"}}, "at the Hf vacancy": {"lone vacancy's formation energy, eV": {"r²SCAN": 1.42, "r²SCAN+rVV10": 1.7, "PBEsol": 2.29, "RPBE": 1.2}, "solution energy, with the making of the vacancy, eV": {"from Br₂ gas": {"static": {"r²SCAN": 6.41, "r²SCAN+rVV10": 6.41, "PBEsol": 7.01, "RPBE": 6.45}, "with zero-point energies": {"r²SCAN": 6.44, "r²SCAN+rVV10": 6.44, "PBEsol": 7.04, "RPBE": 6.48}}, "from HBr, leaving H₂": {"static": {"r²SCAN": 6.95, "r²SCAN+rVV10": 6.94, "PBEsol": 7.54, "RPBE": 6.93}, "with zero-point energies": {"r²SCAN": 6.97, "r²SCAN+rVV10": 6.95, "PBEsol": 7.55, "RPBE": 6.94}}}, "binding energy, eV": {"static": {"r²SCAN": 5.11, "r²SCAN+rVV10": 5.33, "PBEsol": 5.34, "RPBE": 4.74}, "with zero-point energies": {"r²SCAN": 5.12, "r²SCAN+rVV10": 5.34, "PBEsol": 5.35, "RPBE": 4.75}}, "agreement": "r²SCAN, r²SCAN+rVV10, PBEsol and RPBE put the static binding energy from 4.74 to 5.34 eV, a spread of 12% of r²SCAN's value.", "log₁₀ of the vacancies per host atom that would trap half of the guests": {"100 °C": {"r²SCAN": -69.5, "r²SCAN+rVV10": -72.5, "PBEsol": -72.7, "RPBE": -64.5}, "400 °C": {"r²SCAN": -38.7, "r²SCAN+rVV10": -40.4, "PBEsol": -40.5, "RPBE": -36.0}, "800 °C": {"r²SCAN": -24.5, "r²SCAN+rVV10": -25.6, "PBEsol": -25.6, "RPBE": -22.8}}, "in r²SCAN": {"form": "The guest is on a site of Hf, 0.41 Å from its centre.", "guest's nearest atoms' distances, Å": {"N": [2.38, 2.59, 2.59, 2.59, 2.59, 2.83], "Hf": [2.76, 2.76, 2.76, 2.76]}, "guest's Bader charge, e": -0.61, "guest's Bader volume, Å³": 17.8, "quanta of the guest's vibrations, meV": [24, 24, 29], "relaxation volume, Å³": 11.1, "strain energy of the fixed cell, eV": 0.08, "atoms around the guest (x y z from it, Å)": "N 0.00 -2.38 0.00; N 2.55 0.47 0.00; N 0.00 0.47 -2.55; N 0.00 0.47 2.55; N -2.55 0.47 0.00; Hf 0.00 -1.74 -2.14; Hf 2.14 -1.74 0.00; Hf -2.14 -1.74 0.00; Hf 0.00 -1.74 2.14; N 0.00 2.83 0.00; Hf 2.22 0.42 2.22; Hf -2.22 0.42 -2.22; Hf 2.22 0.42 -2.22; Hf -2.22 0.42 2.22; Hf 0.00 2.63 2.22; Hf -2.22 2.63 0.00; Hf 2.22 2.63 0.00; Hf 0.00 2.63 -2.22"}}, "at the N vacancy": {"lone vacancy's formation energy, eV": {"r²SCAN": 3.41, "r²SCAN+rVV10": 3.6, "PBEsol": 3.45, "RPBE": 2.6}, "solution energy, with the making of the vacancy, eV": {"from Br₂ gas": {"static": {"r²SCAN": 7.73, "r²SCAN+rVV10": 7.72, "PBEsol": 7.32, "RPBE": 7.23}, "with zero-point energies": {"r²SCAN": 7.77, "r²SCAN+rVV10": 7.75, "PBEsol": 7.35, "RPBE": 7.27}}, "from HBr, leaving H₂": {"static": {"r²SCAN": 8.27, "r²SCAN+rVV10": 8.25, "PBEsol": 7.85, "RPBE": 7.71}, "with zero-point energies": {"r²SCAN": 8.29, "r²SCAN+rVV10": 8.27, "PBEsol": 7.87, "RPBE": 7.73}}}, "binding energy, eV": {"static": {"r²SCAN": 5.78, "r²SCAN+rVV10": 5.93, "PBEsol": 6.19, "RPBE": 5.36}, "with zero-point energies": {"r²SCAN": 5.79, "r²SCAN+rVV10": 5.93, "PBEsol": 6.2, "RPBE": 5.36}}, "agreement": "r²SCAN, r²SCAN+rVV10, PBEsol and RPBE put the static binding energy from 5.36 to 6.19 eV, a spread of 14% of r²SCAN's value.", "log₁₀ of the vacancies per host atom that would trap half of the guests": {"100 °C": {"r²SCAN": -77.6, "r²SCAN+rVV10": -79.5, "PBEsol": -83.1, "RPBE": -71.9}, "400 °C": {"r²SCAN": -42.8, "r²SCAN+rVV10": -43.8, "PBEsol": -45.8, "RPBE": -39.6}, "800 °C": {"r²SCAN": -26.6, "r²SCAN+rVV10": -27.3, "PBEsol": -28.5, "RPBE": -24.6}}, "in r²SCAN": {"form": "The guest is on a site of N, 0.0 Å from its centre.", "guest's nearest atoms' distances, Å": {"Hf": [2.53, 2.53, 2.53, 2.53, 2.53, 2.53], "N": [3.2, 3.2, 3.2, 3.2, 3.2, 3.2, 3.2, 3.2, 3.2, 3.2, 3.2, 3.2]}, "guest's Bader charge, e": -0.93, "guest's Bader volume, Å³": 18.2, "quanta of the guest's vibrations, meV": [32, 32, 32], "relaxation volume, Å³": 16.1, "strain energy of the fixed cell, eV": 0.16, "atoms around the guest (x y z from it, Å)": "Hf -2.53 0.00 0.00; Hf 0.00 -2.53 0.00; Hf 0.00 0.00 2.53; Hf 0.00 0.00 -2.53; Hf 0.00 2.53 0.00; Hf 2.53 0.00 0.00; N 0.00 2.26 2.26; N 0.00 -2.26 -2.26; N 2.26 0.00 2.26; N 2.26 -2.26 0.00; N -2.26 0.00 -2.26; N -2.26 2.26 0.00; N 2.26 2.26 0.00; N 2.26 0.00 -2.26; N 0.00 2.26 -2.26; N -2.26 -2.26 0.00; N -2.26 0.00 2.26; N 0.00 -2.26 2.26"}}}, "notes_on_the_results": {"doubts": ["The fixed cell holds 0.49 eV of strain with the lowest interstitial, and in a larger one its energy would probably be lower by half of that or more."]}, "run_times": ["a perfect crystal, relaxed in r²SCAN in VASP, 3 runs (2 atoms): 105 to 262 s each on 32 vCPUs (AMD EPYC, Intel Xeon).", "a perfect crystal, relaxed in PBEsol in VASP, 2 runs (2 atoms): 87 to 167 s each on 32 vCPUs (AMD EPYC).", "a perfect crystal, relaxed in RPBE in VASP, 2 runs (2 atoms): 69 to 115 s each on 32 vCPUs (AMD EPYC).", "a perfect crystal, relaxed in r²SCAN+rVV10 in VASP, 2 runs (2 atoms): 176 to 200 s each on 32 vCPUs (AMD EPYC).", "a reference gas, relaxed in r²SCAN in VASP, with its vibrations, 4 runs (2 atoms): 171 to 351 s each on 16 vCPUs (AMD EPYC).", "a reference gas, relaxed in PBEsol in VASP, with its vibrations, 4 runs (2 atoms): 78 to 195 s each on 16 vCPUs (AMD EPYC).", "a reference gas, relaxed in RPBE in VASP, with its vibrations, 4 runs (2 atoms): 80 to 185 s each on 16 vCPUs (AMD EPYC).", "a reference gas, relaxed in r²SCAN+rVV10 in VASP, with its vibrations, 4 runs (2 atoms): 389 to 1,448 s each on 16 vCPUs (AMD EPYC).", "single points in r²SCAN and r²SCAN+rVV10 in VASP, with Bader charges by critic2, and r²SCAN's levels on the fine mesh, 7 runs (127 to 129 atoms): 4,590 to 9,449 s each on 32 vCPUs (AMD EPYC, Intel Xeon).", "a PBEsol single point in VASP, on the coarse mesh, 7 runs (127 to 129 atoms): 1,061 to 2,064 s each on 16 vCPUs (AMD EPYC, Intel Xeon).", "a RPBE single point in VASP, on the coarse mesh, 7 runs (127 to 129 atoms): 1,039 to 2,295 s each on 16 vCPUs (AMD EPYC, Intel Xeon).", "a search for forms and paths with the learned potential PET-OMat-S 1.0, which only proposes structures (129 atoms): 2,653 s on 8 vCPUs (AMD EPYC).", "a search for forms and paths with the learned potential PET-MAD-S 1.6, which only proposes structures (129 atoms): 3,361 s on 8 vCPUs (AMD EPYC).", "the choice of the next runs, with any further paths from the learned potential PET-OMat-S 1.0, 5 runs: 3 to 7 s each on 4 vCPUs (AMD EPYC).", "a r²SCAN single point in VASP, to screen a proposed structure, 26 runs (128 to 129 atoms): 698 to 2,301 s each on 16 vCPUs (AMD EPYC, Intel Xeon).", "a r²SCAN relaxation in VASP, with the guest's force constants, 5 runs (128 to 129 atoms): 2,314 to 5,200 s each on 32 vCPUs (AMD EPYC, Intel Xeon).", "a r²SCAN search for a saddle in VASP, with the guest's force constants and a descent to its ends, 2 runs (129 atoms): 2,404 to 9,551 s each on 32 vCPUs (AMD EPYC).", "a r²SCAN search for a saddle in VASP, from an elastic band, with the guest's force constants and a descent to its ends (129 atoms): 32,915 s on 32 vCPUs (AMD EPYC).", "PBEsol single points in VASP, with and without spin, 4 runs (128 to 129 atoms): 1,368 to 2,770 s each on 16 vCPUs (AMD EPYC, Intel Xeon).", "a search for single sites' forms with the learned potential PET-MAD-S 1.6, which only proposes structures, 2 runs (127 atoms): 495 to 572 s each on 4 vCPUs (AMD EPYC).", "a search for single sites' forms with the learned potential PET-OMat-S 1.0, which only proposes structures, 2 runs (127 atoms): 479 to 547 s each on 4 vCPUs (AMD EPYC).", "a r²SCAN relaxation in VASP, 2 runs (127 atoms): 927 to 1,387 s each on 32 vCPUs (AMD EPYC).", "a search for the guest's forms at a vacancy with the learned potential PET-OMat-S 1.0, which only proposes structures, 4 runs (128 atoms): 108 to 194 s each on 8 vCPUs (AMD EPYC).", "a search for the guest's forms at a vacancy with the learned potential PET-MAD-S 1.6, which only proposes structures, 2 runs (128 atoms): 126 to 182 s each on 8 vCPUs (AMD EPYC, Intel Xeon)."]}